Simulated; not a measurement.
{"material": "F-43m CdS(110) on Pm-3m KMgF₃(100)", "family": "junctions of semiconductors and insulators", "design": {"substrate": "KMgF3", "film": "CdS F-43m", "fit": 1}, "method": "One abrupt interface between two stoichiometric slabs in vacuum, at 0 K, with the film strained to the substrate. Indices are on the axes of each space group's standard setting. Each crystal was relaxed beforehand in r²SCAN+rVV10 in VASP. The learned potential PET-MAD ranked its faces and endings, and with D3 chose the arrangement, and but for magnetic metals and some other magnets set the film's thinning and inner displacements and each slab's far face, which DFT holds as they are. r²SCAN+rVV10 in our DFT code (PAW, 480 eV, dipole correction) relaxed up to 6 Å on each side of the interface, and the same atoms of each slab alone, for up to three pairs of endings. The values are those of the pair with the highest work of separation less the cost of its two cuts, which is the potential's less what the bare slabs gain in DFT. Band edges are those of the unstrained bulk crystals in HSE06, plus any spin–orbit shift from r²SCAN in VASP, lined up by the atoms' potentials in each slab's middle, and followed to the interface along any field there.", "check_against_measurements": {"summary": "The valence offsets were compared with published measurements on 103 pairs, whatever face was measured, and the conduction offsets on 40, many of them derived from measured gaps. They were 0.91 and 0.93 eV off (root mean square). Half of the valence offsets were within 0.38 eV, but 19 missed by over 1 eV, and the worst by 3.9 eV. Sorted afterwards, those with a face that is said to be made neutral by a partly filled plane, or with a warning of a field, did no better than predicting no change, and those with a gap of over 6 eV were about 1.2 eV off. The work and the dipole are unchecked. About a fifth of the library was added after this comparison: most of its magnets, ordered alloys and semimetals, every crystal of over 24 atoms, and those with Pr, Nd or a noble gas.", "properties": {"valence offset": {"bar": "missed, with a mean error in a change of 0.92 eV, against a bar of 0.35 and 1.76 for predicting no change", "least_change_taken_as_resolved": "0.95 eV"}, "conduction offset": {"bar": "missed, with a mean error in a change of 0.70 eV, against a bar of 0.35 and 1.42 for predicting no change", "least_change_taken_as_resolved": "0.95 eV"}}}, "known_limit": "Our DFT code often warns that a k-mesh, which is shifted off Γ, lacks the crystal's symmetry. For 107 bulk crystals with that warning, the HSE06 gaps were within 0.1 eV of VASP's. Its effect on the slabs is untested.", "warnings": ["Nothing tests how far the two crystals would react in time, or whether this interface could be grown. Other faces, endings or oxygen contents can give very different values."], "substrate": {"formula": "KMgF3", "space_group": "Pm-3m", "lattice_lengths_A": [3.95, 3.95, 3.95], "face": "(100)", "cells_in_the_ending": 1, "outer_planes_before_relaxing": "MgF₂, KF at 2.0 Å", "on_the_relaxed_bare_face": "each element's outermost atom lies at a depth of 0.0 Å for F, 0.1 Å for Mg and 2.0 Å for K", "hse06_gap_eV": 9.8, "r2scan_rvv10_gap_without_spin_orbit_coupling_eV": 8.41, "spin_orbit_coupling_included": false, "bare_ionisation_energy_eV": 9.42, "bare_electron_affinity_eV": -0.38}, "film": {"formula": "CdS", "space_group": "F-43m", "lattice_lengths_A": [5.862, 5.862, 5.862], "face": "(110)", "cells_in_the_ending": 1, "outer_planes_before_relaxing": "CdS, CdS at 2.1 Å", "on_the_relaxed_bare_face": "each element's outermost atom lies at a depth of 0.0 Å for S and 0.7 Å for Cd", "note": "The lattice lengths are the unstrained crystal's, and the bare levels the strained film's.", "hse06_gap_eV": 2.11, "r2scan_rvv10_gap_without_spin_orbit_coupling_eV": 1.5, "spin_orbit_coupling_included": true, "bare_ionisation_energy_eV": 6.7, "bare_electron_affinity_eV": 4.59}, "fit": "2 cells of CdS(110) on 3 of KMgF₃(100), with [1-10] along [010], in 46.8 Å² and 119 atoms; the film is strained by +1.1% and −4.7% in the plane and +1.4% along its normal", "values": {"valence_offset_eV": 3.41, "conduction_offset_eV": -4.28, "work_of_separation_J_per_m2": 0.43, "shortest_distance_across_A": 2.41, "interface_dipole_eV": 0.69, "alignment": "straddling (type I), with the lower conduction edge in CdS and the higher valence edge in CdS"}, "standard_errors": {}, "definitions": {"valence_offset_eV": "The film's valence edge less the substrate's.", "conduction_offset_eV": "The film's conduction edge less the substrate's.", "work_of_separation_J_per_m2": "The energy to part the interface into two relaxed slabs, with the film still strained.", "shortest_distance_across_A": "The shortest distance between an atom of the substrate and one of the film.", "interface_dipole_eV": "How far joining raises the film's levels against the substrate's, from where a common vacuum level puts them."}, "search": ["the learned potential PET-MAD, with D3's dispersion, relaxed 32 placings of 2 pairs of endings, and has a work of separation of 0.47 J/m² for this one", "KMgF₃ ends, before relaxing and in one cell of its face, in MgF₂, KF at 2.0 Å", "CdS ends, before relaxing and in one cell of its face, in CdS, CdS at 2.1 Å"], "other_endings": ["in the same DFT with KMgF₃ ending in KF, MgF₂ at 2.0 Å, which ranks 0.15 J/m² behind: valence offset +3.22 eV, conduction offset −4.47 eV, dipole +1.82 eV and work of separation 0.28 J/m², with a bare ionisation energy of 8.10 eV for KMgF₃ and Cd–F nearest across (its joined cell's furthest atom, of Cd, moved 0.72 Å)"], "bonding": "shortest distance across 2.41 Å (Cd–F, the film's atom first); contacts within 1.17 times their covalent radii and 0.7 Å of both atoms' shortest: S–Mg 4.3 per nm² at 2.60–2.73 Å", "structure": {"cell_A": [[3.95, 0.0, 0.0], [0.0, 11.85, 0.0], [0.0, 0.0, 56.0]], "symbols": "K F Mg F F K F Mg F F K F Mg F F K F Mg F F K F Mg F F K F Mg F F K F Mg F F K F Mg F F K F Mg F F K F Mg F F K F Mg F F K F Mg F F K F Mg F F K F Mg F F K F Mg F F Cd S Cd S Cd S Cd S Cd S Cd S Cd S Cd S Cd S Cd S Cd S Cd S Cd S Cd S Cd S Cd S Cd S Cd S Cd S Cd S Cd S Cd S", "substrate_atoms": 75, "positions_from_the_learned_potential_A": [[3.95, 11.85, 7.3], [1.97, 1.98, 7.22], [1.97, 1.97, 9.2], [3.95, 1.97, 9.22], [1.97, 11.85, 9.22], [3.95, 11.85, 11.2], [1.97, 1.97, 11.19], [1.98, 1.98, 13.18], [0.0, 1.98, 13.18], [1.98, 0.0, 13.18], [0.0, 0.0, 15.15], [1.98, 1.98, 15.15], [1.98, 1.98, 17.13], [0.0, 1.98, 17.13], [1.98, 0.0, 17.13], [0.0, 0.0, 19.1], [1.98, 1.98, 19.1], [1.98, 1.96, 21.09], [0.0, 1.98, 21.08], [1.97, 0.0, 21.07], [0.0, 0.01, 23.18], [1.98, 1.92, 23.08], [1.98, 2.0, 25.08], [0.0, 2.02, 25.07], [1.98, 0.01, 25.21], [3.95, 3.95, 7.3], [1.97, 5.93, 7.22], [1.97, 5.92, 9.2], [3.95, 5.92, 9.22], [1.97, 3.95, 9.22], [3.95, 3.95, 11.2], [1.97, 5.92, 11.19], [1.98, 5.92, 13.18], [0.0, 5.92, 13.18], [1.98, 3.95, 13.18], [0.0, 3.95, 15.15], [1.98, 5.92, 15.15], [1.98, 5.92, 17.13], [0.0, 5.92, 17.13], [1.98, 3.95, 17.13], [0.0, 3.95, 19.1], [1.98, 5.92, 19.1], [1.98, 5.93, 21.08], [0.0, 5.93, 21.1], [1.98, 3.95, 21.1], [0.0, 3.88, 23.04], [1.98, 5.96, 23.07], [1.98, 5.93, 24.99], [0.0, 5.81, 25.6], [1.98, 4.02, 24.83], [3.95, 7.9, 7.3], [1.97, 9.88, 7.22], [1.97, 9.87, 9.2], [3.95, 9.87, 9.22], [1.97, 7.9, 9.22], [3.95, 7.9, 11.2], [1.97, 9.87, 11.19], [1.98, 9.88, 13.18], [0.0, 9.88, 13.18], [1.98, 7.9, 13.18], [0.0, 7.9, 15.15], [1.98, 9.88, 15.15], [1.98, 9.88, 17.13], [0.0, 9.88, 17.13], [1.98, 7.9, 17.13], [0.0, 7.9, 19.1], [1.98, 9.88, 19.1], [1.98, 9.89, 21.09], [0.0, 9.87, 21.08], [1.97, 7.91, 21.08], [0.0, 7.97, 23.06], [1.98, 9.9, 23.07], [1.98, 9.85, 25.06], [0.0, 9.87, 25.03], [1.98, 7.83, 24.96], [0.01, 10.51, 48.08], [1.99, 9.26, 48.78], [1.99, 7.97, 46.64], [0.01, 6.42, 46.43], [0.01, 10.9, 44.36], [1.98, 9.34, 44.45], [1.98, 7.99, 42.32], [0.01, 6.42, 42.32], [0.01, 10.95, 40.22], [1.98, 9.39, 40.21], [1.98, 7.99, 38.11], [0.01, 6.42, 38.11], [0.01, 10.95, 36.01], [1.98, 9.39, 36.01], [1.98, 7.99, 33.91], [0.01, 6.42, 33.91], [0.01, 10.83, 31.91], [1.98, 9.27, 31.73], [1.98, 7.9, 29.56], [0.01, 6.33, 29.54], [0.01, 10.83, 28.15], [1.98, 9.51, 27.64], [0.01, 4.59, 48.08], [1.99, 3.33, 48.78], [1.99, 2.05, 46.64], [0.01, 0.49, 46.43], [0.01, 4.97, 44.36], [1.98, 3.41, 44.45], [1.98, 2.06, 42.32], [0.01, 0.5, 42.32], [0.01, 5.02, 40.22], [1.98, 3.46, 40.21], [1.98, 2.06, 38.11], [0.01, 0.5, 38.11], [0.01, 5.02, 36.01], [1.98, 3.46, 36.01], [1.98, 2.06, 33.91], [0.01, 0.5, 33.91], [0.01, 5.11, 31.77], [1.98, 3.56, 31.88], [1.99, 2.14, 29.82], [0.01, 0.6, 29.97], [0.01, 4.6, 27.69], [1.98, 3.14, 27.56]], "relaxed_positions_A": [[3.95, 11.85, 7.3], [1.97, 1.98, 7.22], [1.97, 1.97, 9.2], [3.95, 1.97, 9.22], [1.97, 11.85, 9.22], [3.95, 11.85, 11.2], [1.97, 1.97, 11.19], [1.98, 1.98, 13.18], [0.0, 1.98, 13.18], [1.98, 0.0, 13.18], [0.0, 0.0, 15.15], [1.98, 1.98, 15.15], [1.98, 1.98, 17.13], [0.0, 1.98, 17.13], [1.98, 0.0, 17.13], [0.0, 0.0, 19.1], [1.98, 1.98, 19.1], [1.98, 1.96, 21.09], [0.0, 1.98, 21.09], [1.98, 0.0, 21.08], [0.0, 0.01, 23.17], [1.98, 1.92, 23.08], [1.98, 2.01, 25.08], [0.0, 2.02, 25.07], [1.98, 0.01, 25.24], [3.95, 3.95, 7.3], [1.97, 5.93, 7.22], [1.97, 5.92, 9.2], [3.95, 5.92, 9.22], [1.97, 3.95, 9.22], [3.95, 3.95, 11.2], [1.97, 5.92, 11.19], [1.98, 5.92, 13.18], [0.0, 5.92, 13.18], [1.98, 3.95, 13.18], [0.0, 3.95, 15.15], [1.98, 5.92, 15.15], [1.98, 5.92, 17.13], [0.0, 5.92, 17.13], [1.98, 3.95, 17.13], [0.0, 3.95, 19.1], [1.98, 5.92, 19.1], [1.98, 5.93, 21.08], [0.0, 5.93, 21.1], [1.98, 3.95, 21.1], [0.0, 3.88, 23.04], [1.98, 5.96, 23.07], [1.98, 5.93, 24.99], [0.0, 5.82, 25.61], [1.98, 4.02, 24.83], [3.95, 7.9, 7.3], [1.97, 9.88, 7.22], [1.97, 9.87, 9.2], [3.95, 9.87, 9.22], [1.97, 7.9, 9.22], [3.95, 7.9, 11.2], [1.97, 9.87, 11.19], [1.98, 9.88, 13.18], [0.0, 9.88, 13.18], [1.98, 7.9, 13.18], [0.0, 7.9, 15.15], [1.98, 9.88, 15.15], [1.98, 9.88, 17.13], [0.0, 9.88, 17.13], [1.98, 7.9, 17.13], [0.0, 7.9, 19.1], [1.98, 9.88, 19.1], [1.98, 9.89, 21.09], [0.0, 9.87, 21.09], [1.98, 7.91, 21.09], [0.0, 7.98, 23.06], [1.98, 9.91, 23.08], [1.98, 9.85, 25.06], [0.0, 9.88, 25.04], [1.98, 7.84, 24.95], [0.01, 10.5, 48.08], [1.99, 9.25, 48.79], [1.99, 7.96, 46.65], [0.01, 6.4, 46.44], [0.01, 10.89, 44.36], [1.99, 9.33, 44.46], [1.99, 7.98, 42.32], [0.01, 6.41, 42.32], [0.01, 10.94, 40.22], [1.98, 9.38, 40.22], [1.99, 7.98, 38.12], [0.01, 6.41, 38.12], [0.01, 10.94, 36.02], [1.98, 9.38, 36.02], [1.99, 7.98, 33.92], [0.01, 6.41, 33.92], [0.01, 10.84, 31.89], [1.98, 9.27, 31.76], [1.98, 7.91, 29.58], [0.01, 6.33, 29.54], [0.01, 10.86, 28.04], [1.98, 9.49, 27.64], [0.01, 4.58, 48.08], [1.99, 3.32, 48.79], [1.99, 2.04, 46.65], [0.01, 0.48, 46.44], [0.01, 4.96, 44.36], [1.99, 3.4, 44.46], [1.99, 2.05, 42.32], [0.01, 0.49, 42.32], [0.01, 5.01, 40.22], [1.98, 3.45, 40.22], [1.99, 2.05, 38.12], [0.01, 0.49, 38.12], [0.01, 5.01, 36.02], [1.98, 3.45, 36.02], [1.99, 2.05, 33.92], [0.01, 0.49, 33.92], [0.01, 5.11, 31.76], [1.98, 3.55, 31.89], [1.99, 2.12, 29.84], [0.01, 0.58, 29.94], [0.01, 4.59, 27.68], [1.98, 3.12, 27.58]], "largest_force_eV_per_A": 0.06}, "run_times": ["structure search with the learned potential PET-MAD and D3 (119 atoms): 224 s on 16 vCPUs (AMD EPYC).", "r²SCAN+rVV10 potentials and edges of a bulk crystal in our DFT code, 2 runs (2 to 5 atoms): 4 to 13 s each on 16 vCPUs (AMD EPYC, Intel Xeon).", "HSE06 band edges of a bulk crystal in our DFT code, 2 runs (2 to 5 atoms): 7 to 8 s each on 16 vCPUs (Intel Xeon).", "r²SCAN+rVV10 relaxation of a slab in our DFT code, 5 runs (44 to 119 atoms): 29 to 178 s each on 16 vCPUs (Intel Xeon).", "r²SCAN+rVV10 single point of a slab in our DFT code, 5 runs (44 to 119 atoms): 35 to 171 s each on 16 vCPUs (Intel Xeon)."]}